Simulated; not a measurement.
{"material": "Immm CsO(011) on R3m InSe(0001)", "family": "junctions of semiconductors and insulators", "design": {"substrate": "InSe R3m", "film": "CsO", "fit": 1}, "method": "One abrupt interface between two stoichiometric slabs in vacuum, at 0 K, with the film strained to the substrate. Indices are on the axes of each space group's standard setting. Each crystal was relaxed beforehand in r²SCAN+rVV10 in VASP. The learned potential PET-MAD ranked its faces and endings, and with D3 chose the arrangement, and but for magnetic metals and some other magnets set the film's thinning and inner displacements and each slab's far face, which DFT holds as they are. r²SCAN+rVV10 in our DFT code (PAW, 480 eV, dipole correction) relaxed up to 6 Å on each side of the interface, and the same atoms of each slab alone, for up to three pairs of endings. The values are those of the pair with the highest work of separation less the cost of its two cuts, which is the potential's less what the bare slabs gain in DFT. Band edges are those of the unstrained bulk crystals in HSE06, plus any spin–orbit shift from r²SCAN in VASP, lined up by the atoms' potentials in each slab's middle, and followed to the interface along any field there.", "check_against_measurements": {"summary": "The valence offsets were compared with published measurements on 103 pairs, whatever face was measured, and the conduction offsets on 40, many of them derived from measured gaps. They were 0.91 and 0.93 eV off (root mean square). Half of the valence offsets were within 0.38 eV, but 19 missed by over 1 eV, and the worst by 3.9 eV. Sorted afterwards, those with a face that is said to be made neutral by a partly filled plane, or with a warning of a field, did no better than predicting no change, and those with a gap of over 6 eV were about 1.2 eV off. The work and the dipole are unchecked. About a fifth of the library was added after this comparison: most of its magnets, ordered alloys and semimetals, every crystal of over 24 atoms, and those with Pr, Nd or a noble gas.", "properties": {"valence offset": {"bar": "missed, with a mean error in a change of 0.92 eV, against a bar of 0.35 and 1.76 for predicting no change", "least_change_taken_as_resolved": "0.95 eV"}, "conduction offset": {"bar": "missed, with a mean error in a change of 0.70 eV, against a bar of 0.35 and 1.42 for predicting no change", "least_change_taken_as_resolved": "0.95 eV"}}}, "known_limit": "Our DFT code often warns that a k-mesh, which is shifted off Γ, lacks the crystal's symmetry. For 107 bulk crystals with that warning, the HSE06 gaps were within 0.1 eV of VASP's. Its effect on the slabs is untested.", "warnings": ["Nothing tests how far the two crystals would react in time, or whether this interface could be grown. Other faces, endings or oxygen contents can give very different values."], "caution": "Some of these results are doubtful; see the notes after them.", "substrate": {"formula": "InSe", "space_group": "R3m", "lattice_lengths_A": [4.022, 4.022, 25.297], "face": "(0001)", "cells_in_the_ending": 1, "outer_planes_before_relaxing": "Se, In at 1.3 Å", "on_the_relaxed_bare_face": "each element's outermost atom lies at a depth of 0.0 Å for Se and 1.3 Å for In", "hse06_gap_eV": 1.12, "r2scan_rvv10_gap_without_spin_orbit_coupling_eV": 0.8, "spin_orbit_coupling_included": true, "bare_ionisation_energy_eV": 5.68, "bare_electron_affinity_eV": 4.55}, "film": {"formula": "CsO", "space_group": "Immm", "lattice_lengths_A": [4.281, 6.384, 7.485], "face": "(011)", "cells_in_the_ending": 1, "outer_planes_before_relaxing": "Cs, O at 0.6 Å, O at 1.8 Å, Cs at 2.4 Å", "on_the_relaxed_bare_face": "each element's outermost atom lies at a depth of 0.0 Å for Cs and 0.7 Å for O", "note": "The lattice lengths are the unstrained crystal's, and the bare levels the strained film's.", "hse06_gap_eV": 3.23, "r2scan_rvv10_gap_without_spin_orbit_coupling_eV": 2.08, "spin_orbit_coupling_included": true, "bare_ionisation_energy_eV": 2.47, "bare_electron_affinity_eV": -0.76}, "fit": "4 cells of CsO(011) on 6 of InSe(0001), with [31-1] along [1-210], in 84.1 Å² and 136 atoms; the film is strained by +2.7% and −2.8% in the plane and +0.6% along its normal", "values": {"valence_offset_eV": 0.78, "conduction_offset_eV": 2.89, "work_of_separation_J_per_m2": 0.28, "shortest_distance_across_A": 3.59, "interface_dipole_eV": -2.42, "alignment": "staggered (type II), with the lower conduction edge in InSe and the higher valence edge in CsO"}, "standard_errors": {"valence_offset_eV": 0.2, "conduction_offset_eV": 0.2, "interface_dipole_eV": 0.2}, "definitions": {"valence_offset_eV": "The film's valence edge less the substrate's.", "conduction_offset_eV": "The film's conduction edge less the substrate's.", "work_of_separation_J_per_m2": "The energy to part the interface into two relaxed slabs, with the film still strained.", "shortest_distance_across_A": "The shortest distance between an atom of the substrate and one of the film.", "interface_dipole_eV": "How far joining raises the film's levels against the substrate's, from where a common vacuum level puts them.", "standard_errors": "Rough allowances for tied endings, a field in a slab, charge in r²SCAN's bands or a semimetal's gap on the k-mesh. They aren't statistical, and leave out the method's own error."}, "search": ["the learned potential PET-MAD, with D3's dispersion, relaxed 32 placings, and has a work of separation of 0.47 J/m² for this one", "InSe ends, before relaxing and in one cell of its face, in Se, In at 1.3 Å", "CsO ends, before relaxing and in one cell of its face, in Cs, O at 0.6 Å, O at 1.8 Å, Cs at 2.4 Å"], "other_endings": [], "bonding": "shortest distance across 3.59 Å (Cs–Se, the film's atom first); contacts within 1.17 times their covalent radii and 0.7 Å of both atoms' shortest: Cs–Se 8.3 per nm² at 3.59–4.22 Å", "structure": {"cell_A": [[-8.044, 0.0, 0.0], [2.011, -10.449, 0.0], [0.0, 0.0, 56.0]], "symbols": "Se In In Se Se In In Se Se In In Se Se In In Se Se In In Se Se In In Se Se In In Se Se In In Se Se In In Se Se In In Se Se In In Se Se In In Se Se In In Se Se In In Se Se In In Se Se In In Se Se In In Se Se In In Se Cs O O Cs Cs O O Cs Cs O O Cs Cs O O Cs Cs O O Cs Cs O O Cs Cs O O Cs Cs O O Cs Cs O O Cs Cs O O Cs Cs O O Cs Cs O O Cs Cs O O Cs Cs O O Cs Cs O O Cs Cs O O Cs", "substrate_atoms": 72, "positions_from_the_learned_potential_A": [[-2.01, -3.48, 6.53], [-4.02, -4.64, 7.81], [-4.02, -4.64, 10.6], [-0.0, -6.97, 11.87], [-4.02, -4.64, 14.98], [-2.01, -5.81, 16.25], [-2.01, -5.81, 19.03], [-4.02, -4.64, 20.3], [-2.01, -5.81, 23.41], [-4.02, -6.97, 24.66], [-6.03, -3.46, 27.46], [-2.01, -5.82, 28.82], [-2.01, -10.44, 6.53], [-6.03, -1.15, 7.81], [-6.03, -1.16, 10.6], [-2.01, -3.48, 11.87], [-6.03, -1.16, 14.98], [-4.02, -2.32, 16.25], [-4.02, -2.32, 19.03], [-6.03, -1.16, 20.3], [-4.02, -2.32, 23.41], [-6.03, -3.48, 24.66], [-8.01, -0.01, 27.46], [-4.02, -2.32, 28.79], [-6.03, -3.48, 6.53], [0.0, -4.64, 7.81], [-0.0, -4.64, 10.6], [-4.02, -6.97, 11.87], [-0.0, -4.64, 14.98], [-6.03, -5.81, 16.25], [-6.03, -5.81, 19.03], [-0.0, -4.64, 20.3], [-6.03, -5.81, 23.41], [-0.0, -6.97, 24.65], [-2.02, -3.5, 27.47], [-6.03, -5.81, 28.7], [-6.03, -10.44, 6.53], [-2.01, -1.15, 7.81], [-2.01, -1.16, 10.6], [-6.03, -3.48, 11.87], [-2.01, -1.16, 14.98], [0.0, -2.32, 16.25], [-0.0, -2.32, 19.03], [-2.01, -1.16, 20.3], [-0.0, -2.32, 23.41], [-2.01, -3.48, 24.67], [-4.0, -0.01, 27.46], [-0.0, -2.33, 28.79], [0.0, -6.96, 6.53], [-2.01, -8.12, 7.81], [-2.01, -8.13, 10.6], [2.01, -10.45, 11.87], [-2.01, -8.13, 14.98], [0.0, -9.29, 16.25], [-0.0, -9.29, 19.03], [-2.01, -8.13, 20.3], [-0.0, -9.29, 23.41], [-2.01, -10.45, 24.66], [-3.99, -6.98, 27.46], [0.04, -9.3, 28.76], [-4.02, -6.96, 6.53], [-6.03, -8.12, 7.81], [-6.03, -8.13, 10.6], [-2.01, -10.45, 11.87], [-6.03, -8.13, 14.98], [-4.02, -9.29, 16.25], [-4.02, -9.29, 19.03], [-6.03, -8.13, 20.3], [-4.02, -9.29, 23.41], [-8.04, -0.0, 24.66], [-0.02, -6.98, 27.45], [-3.99, -9.3, 28.79], [-1.45, -8.34, 49.47], [-3.14, -5.91, 48.73], [-2.75, -10.3, 47.63], [-4.41, -7.89, 46.97], [-2.81, -10.24, 44.48], [-4.48, -7.84, 43.84], [-5.06, -7.03, 42.7], [-2.22, -7.24, 42.05], [-0.61, -9.55, 39.6], [-2.29, -7.15, 38.95], [-2.87, -6.35, 37.81], [-3.55, -9.17, 37.17], [-2.99, -6.33, 34.67], [-3.65, -9.18, 34.07], [-4.27, -8.34, 33.03], [-1.48, -8.45, 32.05], [-2.46, -3.11, 49.47], [-4.15, -0.68, 48.73], [-3.75, -5.08, 47.63], [-5.41, -2.67, 46.97], [-3.81, -5.01, 44.48], [-5.49, -2.61, 43.84], [-6.07, -1.81, 42.7], [-3.23, -2.02, 42.05], [-1.62, -4.33, 39.6], [-3.29, -1.92, 38.95], [-3.87, -1.12, 37.81], [-4.55, -3.94, 37.17], [-3.99, -1.1, 34.6], [-4.64, -3.93, 34.1], [-5.24, -3.14, 33.0], [-2.42, -3.3, 32.05], [-6.98, -0.5, 49.47], [1.38, -8.52, 48.73], [-0.23, -2.47, 47.63], [-1.89, -0.06, 46.97], [-0.29, -2.4, 44.48], [0.04, -10.45, 43.84], [-0.54, -9.65, 42.7], [-5.74, -9.86, 42.05], [-6.14, -1.71, 39.6], [-5.81, -9.76, 38.95], [1.66, -8.96, 37.81], [-1.03, -1.33, 37.17], [1.5, -8.98, 34.63], [-1.12, -1.35, 34.03], [-1.72, -0.53, 32.95], [-6.95, -0.66, 32.05], [-5.98, -5.73, 49.47], [0.38, -3.3, 48.73], [0.77, -7.69, 47.63], [-0.89, -5.28, 46.97], [0.71, -7.63, 44.48], [-0.96, -5.22, 43.84], [-1.54, -4.42, 42.7], [-6.75, -4.63, 42.05], [-5.14, -6.94, 39.6], [-6.81, -4.54, 38.95], [0.65, -3.73, 37.81], [-0.03, -6.56, 37.17], [0.52, -3.69, 34.64], [-0.15, -6.57, 34.11], [-0.73, -5.73, 33.03], [-5.93, -5.93, 32.23]], "relaxed_positions_A": [[-2.01, -3.48, 6.53], [-4.02, -4.64, 7.81], [-4.02, -4.64, 10.6], [0.0, -6.97, 11.87], [-4.02, -4.64, 14.98], [-2.01, -5.81, 16.25], [-2.01, -5.81, 19.03], [-4.02, -4.64, 20.3], [-2.01, -5.81, 23.41], [-4.02, -6.97, 24.66], [-6.04, -3.46, 27.44], [-2.01, -5.81, 28.8], [-2.01, -10.44, 6.53], [-6.03, -1.15, 7.81], [-6.03, -1.16, 10.6], [-2.01, -3.48, 11.87], [-6.03, -1.16, 14.98], [-4.02, -2.32, 16.25], [-4.02, -2.32, 19.03], [-6.03, -1.16, 20.3], [-4.02, -2.32, 23.41], [-6.03, -3.48, 24.66], [-8.0, -0.02, 27.46], [-4.04, -2.32, 28.75], [-6.03, -3.48, 6.53], [0.0, -4.64, 7.81], [0.0, -4.64, 10.6], [-4.02, -6.97, 11.87], [0.0, -4.64, 14.98], [-6.03, -5.81, 16.25], [-6.03, -5.81, 19.03], [0.0, -4.64, 20.3], [-6.03, -5.81, 23.41], [-0.0, -6.97, 24.66], [-2.02, -3.5, 27.47], [-6.03, -5.81, 28.64], [-6.03, -10.44, 6.53], [-2.01, -1.15, 7.81], [-2.01, -1.16, 10.6], [-6.03, -3.48, 11.87], [-2.01, -1.16, 14.98], [0.0, -2.32, 16.25], [0.0, -2.32, 19.03], [-2.01, -1.16, 20.3], [0.0, -2.32, 23.41], [-2.01, -3.48, 24.67], [-4.01, 0.0, 27.46], [-0.01, -2.34, 28.76], [0.0, -6.96, 6.53], [-2.01, -8.12, 7.81], [-2.01, -8.13, 10.6], [2.01, -10.45, 11.87], [-2.01, -8.13, 14.98], [0.0, -9.29, 16.25], [0.0, -9.29, 19.03], [-2.01, -8.13, 20.3], [0.0, -9.29, 23.41], [-2.01, -10.45, 24.67], [-3.97, -6.98, 27.45], [0.03, -9.3, 28.73], [-4.02, -6.96, 6.53], [-6.03, -8.12, 7.81], [-6.03, -8.13, 10.6], [-2.01, -10.45, 11.87], [-6.03, -8.13, 14.98], [-4.02, -9.29, 16.25], [-4.02, -9.29, 19.03], [-6.03, -8.13, 20.3], [-4.02, -9.29, 23.41], [-8.04, 0.0, 24.67], [-0.04, -6.98, 27.44], [-4.0, -9.28, 28.77], [-1.48, -8.35, 49.44], [-3.17, -5.92, 48.71], [-2.77, -10.31, 47.61], [-4.43, -7.9, 46.95], [-2.83, -10.25, 44.46], [-4.51, -7.85, 43.81], [-5.09, -7.04, 42.68], [-2.25, -7.25, 42.03], [-0.64, -9.56, 39.57], [-2.31, -7.16, 38.93], [-2.89, -6.36, 37.79], [-3.57, -9.18, 37.14], [-3.0, -6.33, 34.68], [-3.64, -9.18, 34.0], [-4.28, -8.31, 33.0], [-1.46, -8.48, 32.1], [-2.48, -3.12, 49.44], [-4.17, -0.69, 48.71], [-3.78, -5.09, 47.61], [-5.44, -2.68, 46.95], [-3.84, -5.02, 44.46], [-5.51, -2.62, 43.81], [-6.09, -1.82, 42.68], [-3.25, -2.03, 42.03], [-1.64, -4.34, 39.57], [-3.32, -1.93, 38.93], [-3.9, -1.13, 37.79], [-4.58, -3.95, 37.14], [-3.99, -1.09, 34.63], [-4.63, -3.94, 34.02], [-5.26, -3.1, 32.98], [-2.4, -3.32, 32.09], [-7.01, -0.51, 49.44], [1.36, -8.53, 48.71], [-0.26, -2.48, 47.61], [-1.92, -0.07, 46.95], [-0.32, -2.41, 44.46], [0.02, -10.46, 43.81], [-0.56, -9.66, 42.68], [-5.77, -9.87, 42.03], [-6.17, -1.72, 39.57], [-5.83, -9.77, 38.93], [1.63, -8.97, 37.79], [-1.06, -1.34, 37.14], [1.5, -8.97, 34.65], [-1.11, -1.35, 33.95], [-1.74, -0.49, 32.94], [-6.93, -0.69, 32.09], [-6.0, -5.74, 49.44], [0.35, -3.31, 48.71], [0.75, -7.7, 47.61], [-0.91, -5.29, 46.95], [0.69, -7.64, 44.46], [-0.99, -5.23, 43.81], [-1.57, -4.43, 42.68], [-6.77, -4.64, 42.03], [-5.16, -6.95, 39.57], [-6.84, -4.55, 38.93], [0.63, -3.74, 37.79], [-0.05, -6.57, 37.14], [0.52, -3.69, 34.65], [-0.14, -6.57, 34.02], [-0.75, -5.7, 33.0], [-5.92, -5.94, 32.23]], "largest_force_eV_per_A": 0.014}, "notes_on_the_results": {"warnings": ["The slab of InSe carries a field, by which its levels are put 0.13 eV lower at the interface than in its middle. The values are less sure for that.", "In r²SCAN's narrower gaps the two crystals' bands overlap, so charge that passes between them may make the offsets too small."]}, "run_times": ["structure search with the learned potential PET-MAD and D3 (136 atoms): 140 s on 16 vCPUs (AMD EPYC).", "r²SCAN+rVV10 potentials and edges of a bulk crystal in our DFT code, 2 runs (4 atoms): 8 to 12 s each on 16 vCPUs (AMD EPYC, Intel Xeon).", "HSE06 band edges of a bulk crystal in our DFT code, 2 runs (4 atoms): 8 to 13 s each on 16 vCPUs (AMD EPYC).", "r²SCAN+rVV10 relaxation of a slab in our DFT code, 3 runs (64 to 136 atoms): 27 to 413 s each on 16 vCPUs (AMD EPYC).", "r²SCAN+rVV10 single point of a slab in our DFT code, 3 runs (64 to 136 atoms): 63 to 287 s each on 16 vCPUs (AMD EPYC, Intel Xeon)."]}